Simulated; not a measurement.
{"formula": "La3SnS2", "space_group": "Immm", "property": "orbital make-up of the electronic states", "method": {"name": "r²SCAN+rVV10, with Löwdin's projections of the states", "program": "our DFT code", "known_error": "In our tests on 61 crystals, our DFT code and VASP agreed within 0.05 eV on a centre and 1 point on a share nine times in ten, but another choice of orbitals often changes a share by 10 to 60% of itself, and typically moves a centre by 0.1 eV, or by 0.3 for an early metal's d and 0.7 for a metal's p."}, "notes": ["Our DFT code projects the states on free atoms' orbitals, made orthogonal by Löwdin's method, and our own script averages over energy, so counts and shares are approximate.", "A shell's centre is the mean energy of the middle 80% of its filled states, over all its element's atoms, and its marks are the means around their 10% and 90% points. Its count includes its share of the bonds, so a formally empty shell has one too.", "Energies are from the Fermi level, and states are counted down to −12 eV, or −17 for La 5d, Sn 5s, Sn 5p and S 3p. A shell may have gaps between its marks, so its centre is a mean and needn't be a level. Weight in a distant band can pull a mark far out, and the centre too.", "Densities of states are of both spins, and are converged to about 5%, except beside narrow peaks and in dips. Those at the Fermi level are averaged over about 0.1 eV, so beside a steep edge they take in its tail.", "The rest of the states lies in shells that aren't named, such as most elements' outer s, or in no orbital, as between the atoms. Most metals' empty p shells aren't projected on, so their neighbours' counts and shares take in part of that weight.", "The d shell of La is wide enough to take in part of the neighbours' states, so its weight in the filled states and at the Fermi level can be too high.", "The f shell of La is empty in the free atom, so its count is mixed in from other states, and its weight in the filled states and at the Fermi level depends much on the projection.", "These states are calculated without spin–orbit coupling, which would split Sn 5p."], "structure": {"cell": {"a": 4.352, "b": 6.139, "c": 12.887}, "sites": [["La", "2a", 0, 0, 0], ["La", "4i", 0, 0, 0.3221], ["Sn", "2d", 0.5, 0, 0.5], ["S", "4j", 0.5, 0, 0.1635]], "relaxed_in": "r²SCAN+rVV10", "starting_structure": "a guess, made by putting other elements into a known structure and scaling its cell"}, "values": {"filled_shells": {"La 5d": {"electrons_per_atom": 2.0, "centre_eV": null, "lower_mark_eV": null, "upper_mark_eV": -0.5}, "La 4f": {"electrons_per_atom": 0.2, "centre_eV": -2.09, "lower_mark_eV": -4.5, "upper_mark_eV": -0.2}, "Sn 5s": {"electrons_per_atom": 1.3, "centre_eV": -6.96, "lower_mark_eV": -7.3, "upper_mark_eV": -5.8}, "Sn 5p": {"electrons_per_atom": 2.9, "centre_eV": -1.46, "lower_mark_eV": -2.4, "upper_mark_eV": -0.7}, "S 3p": {"electrons_per_atom": 4.6, "centre_eV": -4.28, "lower_mark_eV": -4.9, "upper_mark_eV": -3.8}}, "states_at_the_fermi_level_per_eV_per_atom": 0.38, "mean_states_per_eV_per_atom_in_ranges_from_the_fermi_level": {"−1.5 to 0 eV": 0.46, "−0.3 to 0 eV": 0.33, "0 to 0.3 eV": 0.41, "0 to 1.5 eV": 0.77}, "shares_at_the_fermi_level_percent": {"La 5d": 67, "La 4f": 13, "Sn 5p": 11, "S 3p": 4, "the rest": 5}, "states_at_the_fermi_level_per_eV_per_atom_of_its_element": {"La 5d": 0.5, "La 4f": 0.097, "Sn 5s": 0.004, "Sn 5p": 0.25, "S 3p": 0.044}}, "ground_state": {"method": "r²SCAN+rVV10", "program": "our DFT code", "energy_above_hull_meV_per_atom": 46, "magnetic_order": "none"}, "notes_on_the_results": {"notes": ["Part of La 5d lies far down, among the s bands, which pull its lower mark down to −7.9 eV, and can pull its centre too, which comes out at −2.84 eV, so neither is given as a value.", "Within 1.5 eV of the Fermi level the density of states, per eV and atom and averaged over about 0.1 eV, is highest (1.70) at the upper end of that range. Within 1.5 eV of the Fermi level it is lowest (0.22) at −0.50 eV."]}, "run_times": {"this_property": ["Our DFT code, r²SCAN+rVV10 single point with density of states (6 atoms, 9×9×9 k-mesh, 16×16×16 k-mesh for the density of states): 22 s on 16 vCPUs (AMD EPYC)."]}}